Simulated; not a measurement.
{"subject": "Diffusion of H along the Σ11 (113)[1-10] symmetric tilt boundary of Rh (fcc)", "series": ["Solutes and the host's own atoms diffusing along the Σ11 (113)[1-10] symmetric tilt boundary of Rh (fcc), in which the moving element changes", "Diffusion of H along grain boundaries of Rh (fcc), in which the boundary changes", "Diffusion of H along the Σ11 (113)[1-10] symmetric tilt boundary of metals, in which the host changes"], "method": "Plane-wave PAW r²SCAN, at a cutoff of 510 eV, with no spin–orbit coupling, zero-point energy, tunnelling or entropy. The periodic cell has 168 sites and one defect, 8.9 Å from its images. Its size is fixed, as are the atoms at its second boundary, 13.9 Å away. The perfect crystal's cell has 108 sites, and meshes that are about as dense. A learned potential proposed the defect's forms and the hops between them, some of several atoms at once, within about 4.5 Å of the boundary. An optimiser of ours then relaxed on r²SCAN's forces the forms that might be lowest, and the forms and saddles of the lowest routes, aiming at 0.03 eV/Å, on 5 k-points and with a Gaussian smearing of 0.25 eV. Those runs had no spin. Hops in which atoms pass from site to site in a ring round the cell were left out. Each relaxed hop was traced from end to end, in steps that move no atom by more than about 0.7 Å, so a short one may have no points but its ends and its top. No frequencies were calculated. Each energy is a single point on 24 k-points, with a search for lower electronic states, extrapolated from a smearing of 0.15 eV. There the program solves a few k-points and interpolates to the rest, and the search's trials take a coarser mesh. The other methods are such single points on r²SCAN's deciding structures, on 24 k-points, scaled to their own volume of Rh: PBEsol (480 eV, lengths × 0.9943) and RPBE (480 eV, lengths × 1.0142). Lengths, charges and moments are r²SCAN's. A route is a chain of hops that carries H on without end, at least partly along the named direction, and its migration barrier is its highest point over that defect's lowest form. Each activation energy counts from the lowest state in its own cell, so where the boundary binds the mover it can have a higher one than the crystal and still carry more. An activation energy adds the cost of forming that defect from the lowest state of H in the same cell, with the host's atoms taken from or given to the perfect crystal. H was made to travel only as an interstitial.", "known_errors": "In random cases without a gap, a second search, twice as hard and on another potential, changed the easiest direction's value by 0.03 eV on average (2% of the mean value), and by over 0.1 eV in 4 of 32, and the other direction's by 0.02 eV on average (1% of the mean value), and by over 0.1 eV in 3 of 32. In tests, mostly of metals' grain boundaries, a new search in a cell of about twice the area changed the easiest direction's value by 0.15 eV on average (8% of the mean value), and by over 0.1 eV in 7 of 12, and the other direction's by 0.13 eV on average (6% of the mean value), and by over 0.1 eV in 3 of 11. One ordered boundary or interface at 0 K isn't a real one, which is more disordered and has many routes.", "lab_check": "This sort missed its lab check, of activation energies in metals. Differences between guests in one metal were off by 0.41 eV, or 148% of their measured size. Differences between metals' self-diffusion were off by 0.50 eV, or 54% of their measured size. Most guests' measurements are of the triple product, which includes segregation, and were compared with the route's top over the guest in the perfect crystal. The median of three of our higher-energy boundaries stood for a polycrystal. Each was taken in its easiest direction, though a real polycrystal needs the harder ones too.", "clean_boundary": {"method": "r²SCAN", "crystal": "fcc", "sigma": 11, "disorientation_deg": 50.48, "energy_J_m2": 0.515, "excess_volume_A": 0.12, "work_of_separation_J_m2": 4.86, "roomiest_hole_radius_A": 2.05, "roomiest_hole_radius_in_the_bulk_A": 1.9, "repeat_in_coincidence_cells": 1, "found_by": "A search of 3,020 trials on interatomic potentials, ranked by the learned PET-MAD, varied the grains' slide, the boundary's number of atoms and its repeat, at the crystal's composition. r²SCAN relaxed the lowest candidates, and this is the lowest of those that ended soundly, or the simplest that ties with it."}, "in_the_perfect_crystal": [{"defect": "H on a site", "searched": {"PET-MAD": {"starts": 5, "forms": 1}, "r²SCAN": {"forms": 1}}, "forms": [{"form": "A", "H": {"neighbours_A": {"Rh": [1.81, 1.81, 1.81]}, "next_atom_beyond_those_A": 2.94, "Voronoi_volume_A3": 12.0, "from_the_nearest_Rh_site_A": 1.25, "Bader_charge_e": -0.11}, "over_the_lowest_form_eV": {"r²SCAN": 0.0}}], "lowest_form_over_the_lowest_state_of_H_here_eV": {"r²SCAN": 1.33, "PBEsol": 1.6, "RPBE": 1.29}}, {"defect": "H as an interstitial", "searched": {"PET-MAD": {"starts": 23, "forms": 2, "paths": 8}, "r²SCAN": {"forms": 2, "paths": 1}}, "forms": [{"form": "A", "H": {"neighbours_A": {"Rh": [1.94, 1.94, 1.94, 1.94, 1.94, 1.94]}, "next_atom_beyond_those_A": 3.3, "Voronoi_volume_A3": 7.3, "Bader_charge_e": -0.1}, "over_the_lowest_form_eV": {"r²SCAN": 0.0}}, {"form": "B", "H": {"neighbours_A": {"Rh": [1.74, 1.74, 1.74, 1.74]}, "next_atom_beyond_those_A": 3.16, "Voronoi_volume_A3": 8.3, "Bader_charge_e": -0.18}, "over_the_lowest_form_eV": {"r²SCAN": 0.24}}], "lowest_form_over_the_lowest_state_of_H_here_eV": {"r²SCAN": 0.0, "PBEsol": 0.0, "RPBE": 0.0}, "main_hops": [{"hop": 1, "between_forms": ["A", "B"], "atoms_that_move_A": [["H", 1.64]], "H_at_the_top": {"neighbours_A": {"Rh": [1.67, 1.67, 1.68]}, "next_atom_beyond_those_A": 2.21, "Voronoi_volume_A3": 8.2, "Bader_charge_e": -0.14}, "top_over_its_two_ends_eV": {"r²SCAN": [0.38, 0.14]}, "top_over_the_lowest_form_eV": {"r²SCAN": 0.38}}], "lowest_route_in_any_direction": {"hops_in_a_repeat": 2, "repeat_A": 2.69, "highest_hop": 1, "migration_barrier_eV": {"r²SCAN": 0.38, "PBEsol": 0.49, "RPBE": 0.37}}}], "at_the_boundary": [{"defect": "H on a site", "searched": {"PET-MAD": {"starts": 20, "forms": 8}, "r²SCAN": {"forms": 2}}, "forms": [{"form": "A", "H": {"height_A": 2.29, "neighbours_A": {"Rh": [1.81, 1.81, 1.81]}, "next_atom_beyond_those_A": 2.93, "Voronoi_volume_A3": 11.9, "from_the_nearest_Rh_site_A": 1.2, "Bader_charge_e": -0.11}, "over_the_lowest_form_eV": {"r²SCAN": 0.0}}, {"form": "B", "H": {"height_A": 1.49, "neighbours_A": {"Rh": [1.82, 1.89, 1.96, 2.11, 2.36]}, "next_atom_beyond_those_A": 2.96, "Voronoi_volume_A3": 11.2, "from_the_nearest_Rh_site_A": 1.44, "Bader_charge_e": -0.09}, "over_the_lowest_form_eV": {"r²SCAN": 0.06}}], "lowest_form_over_the_lowest_state_of_H_here_eV": {"r²SCAN": 1.26, "PBEsol": 1.51, "RPBE": 1.2}}, {"defect": "H as an interstitial", "searched": {"PET-MAD": {"starts": 62, "forms": 14, "paths": 211}, "r²SCAN": {"forms": 4, "paths": 6, "further_tops_looked_at": 9}}, "forms": [{"form": "A", "H": {"height_A": 0.6, "neighbours_A": {"Rh": [1.89, 1.89, 1.92, 2.0, 2.0]}, "next_atom_beyond_those_A": 2.65, "Voronoi_volume_A3": 8.3, "Bader_charge_e": -0.09}, "over_the_lowest_form_eV": {"r²SCAN": 0.0}}, {"form": "B", "H": {"height_A": 0.0, "neighbours_A": {"Rh": [1.89, 1.89, 1.89, 1.89, 1.97]}, "next_atom_beyond_those_A": 2.89, "Voronoi_volume_A3": 8.3, "Bader_charge_e": -0.13}, "over_the_lowest_form_eV": {"r²SCAN": 0.04}}, {"form": "C", "H": {"height_A": 1.65, "neighbours_A": {"Rh": [1.87, 1.93, 1.93, 1.94, 1.94, 2.08]}, "next_atom_beyond_those_A": 3.22, "Voronoi_volume_A3": 7.4, "Bader_charge_e": -0.11}, "over_the_lowest_form_eV": {"r²SCAN": 0.15}}, {"form": "D", "H": {"height_A": 1.37, "neighbours_A": {"Rh": [1.72, 1.76, 1.77, 1.78]}, "next_atom_beyond_those_A": 3.11, "Voronoi_volume_A3": 8.7, "Bader_charge_e": -0.17}, "over_the_lowest_form_eV": {"r²SCAN": 0.28}}], "lowest_form_over_the_lowest_state_of_H_here_eV": {"r²SCAN": 0.0, "PBEsol": 0.0, "RPBE": 0.0}, "main_hops": [{"hop": 1, "between_forms": ["A", "A"], "atoms_that_move_A": [["H", 1.19]], "H_at_the_top": {"height_A": 0.0, "neighbours_A": {"Rh": [1.8, 1.8]}, "next_atom_beyond_those_A": 2.25, "Voronoi_volume_A3": 8.4, "Bader_charge_e": -0.07}, "top_over_its_two_ends_eV": {"r²SCAN": [0.03, 0.03]}, "top_over_the_lowest_form_eV": {"r²SCAN": 0.03}}, {"hop": 2, "between_forms": ["A", "B"], "atoms_that_move_A": [["H", 1.52]], "H_at_the_top": {"height_A": 0.0, "neighbours_A": {"Rh": [1.88, 1.89, 2.08, 2.08, 2.14, 2.33]}, "next_atom_beyond_those_A": 2.71, "Voronoi_volume_A3": 8.4, "Bader_charge_e": -0.08}, "top_over_its_two_ends_eV": {"r²SCAN": [0.07, 0.03]}, "top_over_the_lowest_form_eV": {"r²SCAN": 0.07}}, {"hop": 3, "between_forms": ["A", "A"], "atoms_that_move_A": [["H", 2.94]], "H_at_the_top": {"height_A": 0.0, "neighbours_A": {"Rh": [1.65, 1.69, 1.7]}, "next_atom_beyond_those_A": 2.9, "Voronoi_volume_A3": 9.9, "Bader_charge_e": -0.14}, "top_over_its_two_ends_eV": {"r²SCAN": [0.26, 0.26]}, "top_over_the_lowest_form_eV": {"r²SCAN": 0.26}}, {"hop": 4, "between_forms": ["A", "D"], "atoms_that_move_A": [["H", 1.59]], "H_at_the_top": {"height_A": 1.13, "neighbours_A": {"Rh": [1.68, 1.7, 1.71]}, "next_atom_beyond_those_A": 2.18, "Voronoi_volume_A3": 8.8, "Bader_charge_e": -0.14}, "top_over_its_two_ends_eV": {"r²SCAN": [0.36, 0.08]}, "top_over_the_lowest_form_eV": {"r²SCAN": 0.36}}, {"hop": 5, "between_forms": ["B", "C"], "atoms_that_move_A": [["H", 2.01]], "H_at_the_top": {"height_A": 0.84, "neighbours_A": {"Rh": [1.69, 1.69, 1.7]}, "next_atom_beyond_those_A": 2.61, "Voronoi_volume_A3": 8.7, "Bader_charge_e": -0.13}, "top_over_its_two_ends_eV": {"r²SCAN": [0.34, 0.23]}, "top_over_the_lowest_form_eV": {"r²SCAN": 0.38}}, {"hop": 6, "between_forms": ["C", "D"], "atoms_that_move_A": [["H", 1.56]], "H_at_the_top": {"height_A": 1.51, "neighbours_A": {"Rh": [1.67, 1.7, 1.7]}, "next_atom_beyond_those_A": 2.25, "Voronoi_volume_A3": 8.3, "Bader_charge_e": -0.13}, "top_over_its_two_ends_eV": {"r²SCAN": [0.26, 0.13]}, "top_over_the_lowest_form_eV": {"r²SCAN": 0.41}}], "lowest_route_along_[1-10]": {"hops_in_a_repeat": 2, "repeat_A": {"[1-10]": 2.69, "[33-2]": 0.0}, "highest_hop": 3, "migration_barrier_eV": {"r²SCAN": 0.26, "PBEsol": 0.41, "RPBE": 0.27}}, "lowest_route_along_[33-2]": {"hops_in_a_repeat": 4, "repeat_A": {"[1-10]": 1.34, "[33-2]": 4.46}, "highest_hop": 6, "migration_barrier_eV": {"r²SCAN": 0.41, "PBEsol": 0.52, "RPBE": 0.39}}}], "result": {"in the perfect crystal": {"carried_in_r²SCAN_by": "H as an interstitial", "activation_energy_eV": {"r²SCAN": 0.38, "PBEsol": 0.49, "RPBE": 0.37}}, "along [1-10]": {"carried_in_r²SCAN_by": "H as an interstitial", "activation_energy_eV": {"r²SCAN": 0.26, "PBEsol": 0.41, "RPBE": 0.27}}, "along [33-2]": {"carried_in_r²SCAN_by": "H as an interstitial", "activation_energy_eV": {"r²SCAN": 0.41, "PBEsol": 0.52, "RPBE": 0.39}}, "segregation_energy_eV_negative_if_bound": {"r²SCAN": -0.17, "PBEsol": -0.18, "RPBE": -0.14}, "easiest_top_over_the_lowest_state_in_the_perfect_crystal_eV": {"r²SCAN": 0.09, "PBEsol": 0.23, "RPBE": 0.13}, "easiest_direction_less_the_perfect_crystal_eV": {"r²SCAN": -0.12, "PBEsol": -0.08, "RPBE": -0.1}, "agreement": "The methods agree on the sign. In r²SCAN, PBEsol and RPBE the activation energy is lower along the boundary. They span 0.04 eV, or 33% of the largest.", "with_the_segregation_energy_counted": {"about": "That difference plus the segregation energy is the change in the activation energy of the flux of H, while it's dilute and in equilibrium with the perfect crystal. A strongly bound one soon fills its sites, and then gains less.", "easiest_direction_less_the_perfect_crystal_eV": {"r²SCAN": -0.29, "PBEsol": -0.26, "RPBE": -0.24}, "agreement": "The methods agree on the sign. In r²SCAN, PBEsol and RPBE that flux has a lower activation energy along the boundary. They span 0.05 eV, or 17% of the largest."}, "log10_rates": {"about": "The common logarithm of (kT/h) exp(−E/kT), per second, with that activation energy as E. The prefactor is assumed, and entropies and correlation are left out, so it may be off by a few powers of ten.", "at_100_C": {"easiest direction": {"r²SCAN": 9.4, "PBEsol": 7.4, "RPBE": 9.2, "spread": 2.0}, "perfect crystal": {"r²SCAN": 7.8, "PBEsol": 6.3, "RPBE": 7.9, "spread": 1.6}}, "at_400_C": {"easiest direction": {"r²SCAN": 11.2, "PBEsol": 10.1, "RPBE": 11.1, "spread": 1.1}, "perfect crystal": {"r²SCAN": 10.3, "PBEsol": 9.5, "RPBE": 10.4, "spread": 0.9}}}}, "structures": {"of": "H as an interstitial, at the boundary, relaxed in r²SCAN", "cell_A": [[9.4061, 4.4566, 0.0], [0.0, 8.9132, 0.0], [0.0, 0.0, 27.7499]], "boundary_at_z_A": 13.87, "symbols": "Rh Rh Rh Rh Rh Rh Rh Rh Rh Rh Rh Rh Rh Rh Rh Rh Rh Rh Rh Rh Rh Rh Rh Rh Rh Rh Rh Rh Rh Rh Rh Rh Rh Rh Rh Rh Rh Rh Rh Rh Rh Rh Rh Rh Rh Rh Rh Rh Rh Rh Rh Rh Rh Rh Rh Rh Rh Rh Rh Rh Rh Rh Rh Rh Rh Rh Rh Rh Rh Rh Rh Rh Rh Rh Rh Rh Rh Rh Rh Rh Rh Rh Rh Rh Rh Rh Rh Rh Rh Rh Rh Rh Rh Rh Rh Rh Rh Rh Rh Rh Rh Rh Rh Rh Rh Rh Rh Rh Rh Rh Rh Rh Rh Rh Rh Rh Rh Rh Rh Rh Rh Rh Rh Rh Rh Rh Rh Rh Rh Rh Rh Rh Rh Rh Rh Rh Rh Rh Rh Rh Rh Rh Rh Rh Rh Rh Rh Rh Rh Rh Rh Rh Rh Rh Rh Rh Rh Rh Rh Rh Rh Rh Rh Rh Rh Rh Rh Rh H", "lowest_form_A": [[1.34, 3.24, 0.0], [2.69, 1.21, 1.27], [2.69, 1.21, 26.48], [2.69, 7.7, 0.0], [4.03, 5.67, 1.27], [4.03, 5.67, 26.48], [4.03, 12.15, 0.0], [5.38, 10.12, 1.27], [5.38, 10.12, 26.48], [5.38, 7.7, 0.0], [6.72, 5.67, 1.27], [6.72, 5.67, 26.48], [6.72, 12.15, 0.0], [8.06, 10.12, 1.27], [8.06, 10.12, 26.48], [8.06, 7.7, 0.0], [9.41, 5.67, 1.27], [9.41, 5.67, 26.48], [9.41, 12.15, 0.0], [10.75, 10.12, 1.27], [10.75, 10.12, 26.48], [2.69, 3.65, 2.32], [1.34, 1.63, 3.51], [1.34, 4.05, 4.64], [2.68, 2.03, 5.79], [1.34, 0.0, 6.93], [1.34, 2.44, 8.08], [2.68, 0.41, 9.22], [2.68, 2.84, 10.36], [1.34, 0.82, 11.54], [1.34, 3.26, 12.61], [2.68, 1.22, 13.87], [1.34, 3.26, 15.14], [1.34, 0.82, 16.2], [2.68, 2.84, 17.39], [2.68, 0.41, 18.52], [1.34, 2.44, 19.67], [1.34, 0.0, 20.82], [2.68, 2.03, 21.96], [1.34, 4.06, 23.11], [1.34, 1.63, 24.24], [2.69, 3.65, 25.43], [4.03, 8.11, 2.33], [2.69, 6.09, 3.5], [2.69, 8.51, 4.64], [4.03, 6.49, 5.79], [2.69, 4.46, 6.93], [2.69, 6.9, 8.08], [4.03, 4.87, 9.22], [4.03, 7.29, 10.36], [2.68, 5.27, 11.54], [2.68, 7.72, 12.6], [4.01, 5.7, 13.86], [2.68, 7.71, 15.14], [2.67, 5.28, 16.21], [4.03, 7.3, 17.38], [4.03, 4.87, 18.53], [2.69, 6.9, 19.67], [2.69, 4.46, 20.82], [4.03, 6.49, 21.96], [2.69, 8.51, 23.11], [2.69, 6.09, 24.24], [4.03, 8.11, 25.43], [5.37, 12.56, 2.32], [4.03, 10.54, 3.5], [4.03, 12.97, 4.64], [5.37, 10.94, 5.79], [4.03, 8.92, 6.93], [4.03, 11.35, 8.08], [5.37, 9.33, 9.22], [5.37, 11.75, 10.36], [4.03, 9.73, 11.54], [4.02, 12.16, 12.59], [5.37, 10.13, 13.87], [4.01, 12.15, 15.14], [4.03, 9.73, 16.21], [5.37, 11.74, 17.39], [5.37, 9.32, 18.52], [4.03, 11.35, 19.67], [4.03, 8.92, 20.82], [5.37, 10.94, 21.96], [4.03, 12.97, 23.11], [4.03, 10.54, 24.24], [5.37, 12.56, 25.43], [6.72, 8.11, 2.33], [5.37, 6.09, 3.51], [5.37, 8.51, 4.64], [6.72, 6.49, 5.79], [5.37, 4.46, 6.93], [5.37, 6.9, 8.08], [6.72, 4.87, 9.22], [6.72, 7.29, 10.36], [5.37, 5.27, 11.53], [5.37, 7.72, 12.6], [6.74, 5.7, 13.86], [5.37, 7.72, 15.14], [5.37, 5.29, 16.24], [6.72, 7.3, 17.38], [6.72, 4.87, 18.53], [5.37, 6.9, 19.67], [5.37, 4.46, 20.82], [6.72, 6.49, 21.96], [5.37, 8.51, 23.11], [5.37, 6.09, 24.24], [6.72, 8.11, 25.42], [8.06, 12.56, 2.33], [6.72, 10.54, 3.5], [6.72, 12.97, 4.64], [8.06, 10.94, 5.79], [6.72, 8.92, 6.93], [6.72, 11.35, 8.08], [8.06, 9.33, 9.22], [8.06, 11.75, 10.36], [6.72, 9.73, 11.54], [6.72, 12.16, 12.59], [8.06, 10.14, 13.87], [6.73, 12.15, 15.14], [6.72, 9.73, 16.21], [8.06, 11.75, 17.39], [8.06, 9.32, 18.52], [6.72, 11.35, 19.67], [6.72, 8.92, 20.82], [8.06, 10.94, 21.96], [6.72, 12.97, 23.11], [6.72, 10.54, 24.24], [8.06, 12.56, 25.43], [9.4, 8.11, 2.32], [8.06, 6.09, 3.51], [8.06, 8.51, 4.64], [9.4, 6.49, 5.79], [8.06, 4.46, 6.93], [8.06, 6.9, 8.08], [9.4, 4.87, 9.22], [9.4, 7.3, 10.36], [8.06, 5.27, 11.54], [8.06, 7.72, 12.6], [9.4, 5.68, 13.87], [8.06, 7.71, 15.14], [8.07, 5.28, 16.21], [9.4, 7.3, 17.38], [9.41, 4.87, 18.53], [8.06, 6.9, 19.67], [8.06, 4.46, 20.82], [9.4, 6.48, 21.96], [8.06, 8.51, 23.11], [8.06, 6.09, 24.24], [9.4, 8.1, 25.43], [10.75, 12.56, 2.32], [9.4, 10.54, 3.5], [9.4, 12.97, 4.64], [10.75, 10.94, 5.79], [9.4, 8.92, 6.93], [9.41, 11.35, 8.08], [10.75, 9.33, 9.22], [10.75, 11.75, 10.36], [9.41, 9.73, 11.54], [9.4, 12.17, 12.61], [10.74, 10.14, 13.87], [9.4, 12.17, 15.14], [9.4, 9.73, 16.2], [10.75, 11.75, 17.38], [10.75, 9.32, 18.53], [9.41, 11.35, 19.67], [9.4, 8.92, 20.82], [10.75, 10.94, 21.96], [9.4, 12.97, 23.11], [9.4, 10.54, 24.24], [10.75, 12.56, 25.43], [5.37, 4.54, 14.47]], "top_of_the_easiest_route_A": [[1.34, 3.24, 0.0], [2.69, 1.21, 1.27], [2.69, 1.21, 26.48], [2.69, 7.7, 0.0], [4.03, 5.67, 1.27], [4.03, 5.67, 26.48], [4.03, 12.15, 0.0], [5.38, 10.12, 1.27], [5.38, 10.12, 26.48], [5.38, 7.7, 0.0], [6.72, 5.67, 1.27], [6.72, 5.67, 26.48], [6.72, 12.15, 0.0], [8.06, 10.12, 1.27], [8.06, 10.12, 26.48], [8.06, 7.7, 0.0], [9.41, 5.67, 1.27], [9.41, 5.67, 26.48], [9.41, 12.15, 0.0], [10.75, 10.12, 1.27], [10.75, 10.12, 26.48], [2.69, 3.65, 2.32], [1.34, 1.63, 3.5], [1.34, 4.05, 4.64], [2.68, 2.03, 5.78], [1.34, 0.01, 6.93], [1.34, 2.44, 8.08], [2.69, 0.42, 9.22], [2.68, 2.84, 10.36], [1.34, 0.82, 11.55], [1.35, 3.26, 12.61], [2.68, 1.23, 13.87], [1.34, 3.26, 15.14], [1.34, 0.82, 16.2], [2.68, 2.84, 17.39], [2.69, 0.42, 18.53], [1.34, 2.44, 19.67], [1.34, 0.01, 20.82], [2.68, 2.03, 21.96], [1.34, 4.06, 23.11], [1.34, 1.63, 24.25], [2.69, 3.65, 25.43], [4.03, 8.11, 2.32], [2.69, 6.09, 3.5], [2.69, 8.51, 4.64], [4.03, 6.49, 5.79], [2.69, 4.46, 6.93], [2.69, 6.9, 8.08], [4.03, 4.87, 9.22], [4.02, 7.3, 10.36], [2.69, 5.28, 11.55], [2.68, 7.72, 12.61], [4.03, 5.7, 13.87], [2.68, 7.72, 15.14], [2.69, 5.28, 16.2], [4.03, 7.3, 17.39], [4.03, 4.87, 18.53], [2.69, 6.9, 19.67], [2.69, 4.46, 20.82], [4.03, 6.49, 21.96], [2.69, 8.51, 23.11], [2.69, 6.09, 24.25], [4.03, 8.11, 25.43], [5.37, 12.56, 2.32], [4.03, 10.54, 3.5], [4.03, 12.97, 4.64], [5.37, 10.94, 5.79], [4.03, 8.92, 6.93], [4.03, 11.35, 8.07], [5.37, 9.32, 9.22], [5.36, 11.75, 10.34], [4.03, 9.74, 11.54], [4.03, 12.17, 12.61], [5.37, 10.13, 13.87], [4.03, 12.17, 15.14], [4.03, 9.74, 16.21], [5.36, 11.75, 17.41], [5.37, 9.32, 18.53], [4.03, 11.35, 19.68], [4.03, 8.92, 20.82], [5.37, 10.94, 21.96], [4.03, 12.97, 23.11], [4.03, 10.54, 24.25], [5.37, 12.56, 25.43], [6.72, 8.11, 2.32], [5.37, 6.09, 3.5], [5.37, 8.51, 4.64], [6.72, 6.49, 5.79], [5.37, 4.46, 6.93], [5.37, 6.89, 8.08], [6.72, 4.87, 9.22], [6.72, 7.29, 10.36], [5.37, 5.28, 11.54], [5.36, 7.73, 12.59], [6.72, 5.87, 13.87], [5.36, 7.73, 15.16], [5.37, 5.28, 16.21], [6.72, 7.29, 17.39], [6.72, 4.87, 18.53], [5.37, 6.9, 19.67], [5.37, 4.46, 20.82], [6.72, 6.49, 21.96], [5.37, 8.51, 23.11], [5.37, 6.09, 24.25], [6.72, 8.11, 25.43], [8.06, 12.56, 2.32], [6.72, 10.54, 3.5], [6.72, 12.97, 4.64], [8.06, 10.94, 5.78], [6.72, 8.92, 6.93], [6.72, 11.35, 8.07], [8.06, 9.32, 9.22], [8.07, 11.75, 10.34], [6.72, 9.71, 11.52], [6.72, 12.09, 12.54], [8.06, 10.13, 13.87], [6.72, 12.09, 15.21], [6.72, 9.71, 16.23], [8.07, 11.75, 17.4], [8.06, 9.32, 18.53], [6.72, 11.35, 19.68], [6.72, 8.92, 20.82], [8.06, 10.94, 21.96], [6.72, 12.97, 23.11], [6.72, 10.54, 24.25], [8.06, 12.56, 25.43], [9.4, 8.11, 2.32], [8.06, 6.09, 3.5], [8.06, 8.51, 4.64], [9.4, 6.49, 5.79], [8.06, 4.46, 6.93], [8.06, 6.89, 8.08], [9.4, 4.87, 9.22], [9.41, 7.3, 10.36], [8.07, 5.28, 11.54], [8.07, 7.73, 12.6], [9.4, 5.7, 13.87], [8.08, 7.73, 15.16], [8.07, 5.28, 16.21], [9.41, 7.3, 17.39], [9.4, 4.87, 18.53], [8.06, 6.9, 19.67], [8.06, 4.46, 20.82], [9.4, 6.49, 21.96], [8.06, 8.51, 23.11], [8.06, 6.09, 24.24], [9.4, 8.1, 25.43], [10.75, 12.56, 2.32], [9.4, 10.54, 3.5], [9.4, 12.97, 4.64], [10.75, 10.94, 5.78], [9.4, 8.92, 6.93], [9.41, 11.35, 8.07], [10.75, 9.33, 9.22], [10.75, 11.76, 10.36], [9.41, 9.74, 11.54], [9.4, 12.17, 12.61], [10.75, 10.14, 13.87], [9.4, 12.17, 15.14], [9.41, 9.74, 16.21], [10.75, 11.76, 17.39], [10.75, 9.33, 18.53], [9.41, 11.35, 19.68], [9.41, 8.92, 20.82], [10.75, 10.94, 21.96], [9.4, 12.97, 23.11], [9.4, 10.54, 24.25], [10.75, 12.56, 25.43], [6.71, 4.22, 13.88]]}, "run_times": ["search for forms and paths on the learned potential PET-MAD, 12 runs (108 to 169 atoms): 3 to 414 s each on 8 vCPUs (AMD EPYC, Intel Xeon).", "search for forms and paths on the learned potential PET-MAD (169 atoms): 1,753 s on 16 vCPUs (Intel Xeon).", "r²SCAN relaxations of forms, paths and saddles in the DFT code, 14 runs (168 to 169 atoms): 246 to 2,839 s each on 16 vCPUs (AMD EPYC, Intel Xeon).", "r²SCAN single point, with a search for lower electronic states, in the DFT code, 14 runs (108 to 169 atoms): 38 to 98 s each on one H100.", "PBEsol stresses of the perfect crystal, for its lattice, in the DFT code (1 atoms): 6 s on 16 vCPUs (AMD EPYC).", "PBEsol single point, with a search for lower electronic states, in the DFT code, 10 runs (108 to 169 atoms): 21 to 51 s each on one H100.", "RPBE stresses of the perfect crystal, for its lattice, in the DFT code (1 atoms): 5 s on 16 vCPUs (AMD EPYC).", "RPBE single point, with a search for lower electronic states, in the DFT code, 11 runs (108 to 169 atoms): 22 to 62 s each on one H100.", "r²SCAN single point, with a search for lower electronic states, in the DFT code, in which at least one calculation stopped for want of memory: 126 s on 16 vCPUs (AMD EPYC 9R45).", "PBEsol single point, with a search for lower electronic states, in the DFT code (168 atoms): 1,924 s on 16 vCPUs (AMD EPYC 9755).", "RPBE single point, with a search for lower electronic states, in the DFT code, in which at least one calculation stopped for want of memory: 274 s on 16 vCPUs (Intel Xeon).", "r²SCAN relaxations of forms, paths and saddles in the DFT code, 4 runs (108 to 109 atoms): 392 to 655 s each on 8 vCPUs (Intel Xeon).", "r²SCAN single point, with a search for lower electronic states, in the DFT code, 4 runs (108 to 109 atoms): 302 to 1,142 s each on 16 vCPUs (AMD EPYC 9R45, Intel Xeon).", "PBEsol single point, with a search for lower electronic states, in the DFT code (108 atoms): 21 s on one H200.", "RPBE single point, with a search for lower electronic states, in the DFT code (108 atoms): 22 s on one H200."]}